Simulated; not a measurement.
{"formula": "SrTiV2O8", "space_group": "C2/c", "property": "Bader charges", "method": {"name": "r²SCAN, with Bader's analysis of the density", "program": "our DFT code", "known_error": "In our tests on over 100 crystals, our DFT code's and VASP's mean charges of an element differed by 0.01 e in the median, and by about 0.3 e at most, in perchlorates, where our DFT code's match a calculation with all the electrons."}, "notes": ["Sites are numbered by element in the order of the structure's list, and are given only where an element's atoms differ by 0.05 e or more.", "A Bader charge is not an oxidation state: in a salt it's usually smaller, and in an alloy it also counts how the atoms share the space.", "Our own script averages the atoms' charges, and gives any maximum of the density on a bond between two like atoms of a non-metal or metalloid to those atoms.", "The remaining notes are on the crystal's structure and ground state.", "In our tests on thirteen oxides of pentavalent V, the gap in r²SCAN was from 13% narrower than the measured one to 30% wider, and more often wider."], "structure": {"cell": {"a": 16.464, "b": 5.579, "c": 8.578, "beta": 119.74}, "sites": [["Sr", "4e", 0, 0.6674, 0.25], ["Ti", "4c", 0.25, 0.25, 0], ["V", "8f", 0.1427, 0.2296, 0.2613], ["O", "8f", 0.0376, 0.2829, 0.0904], ["O", "8f", 0.1402, 0.0486, 0.8536], ["O", "8f", 0.1661, 0.4703, 0.4082], ["O", "8f", 0.2229, 0.2248, 0.1923]], "relaxed_in": "r²SCAN", "starting_structure": "a guess, made by putting other elements into another crystal's structure, and relaxing or resizing it with learned potentials"}, "values": {"mean_charges_e": {"Sr": 1.7, "Ti": 2.41, "V": 2.27, "O": -1.08}, "charges_of_unlike_sites_e": {"O1": -1.01, "O2": -1.15, "O3": -1.14, "O4": -1.03}, "mean_basin_volumes_Å3": {"Sr": 17.6, "Ti": 6.8, "V": 7.5, "O": 16.3}}, "ground_state": {"method": "r²SCAN", "program": "our DFT code", "energy_above_hull_meV_per_atom": 0, "magnetic_order": "none"}, "run_times": {"this_property": ["Our DFT code, r²SCAN single point with Bader charges (24 atoms, 120 k-points): 16 s on 16 vCPUs (AMD EPYC)."]}}